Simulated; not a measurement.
{"material": "amorphous Si₇₀Al₂₃Ti₇ oxide", "family": "silicate, aluminate and oxynitride glasses", "design": {"Al": 23, "Mg": 0, "Sr": 0, "La": 0, "Y": 0, "Sc": 0, "Ta": 0, "Ti": 7, "nitrogen": 0}, "nominal_atomic_percent": {"Si": 24.26, "Al": 7.97, "Ti": 2.43, "O": 65.34}, "method": "One small cell of this glass, which a learned potential quenched from the melt. r²SCAN in the DFT code relaxed the atoms without spin, in a cell whose volume the potential had set, and HSE06 was run on the result. A gap lies between a cell's highest filled and lowest empty levels at Γ, so tail and defect states count. The formation energy is from the elements' crystals and O₂ and N₂ molecules, with no correction. The quench is many orders of magnitude faster than any real melt's, and the glass has no hydrogen or pores, so a deposited film may be denser or lighter. This composition may crystallise or unmix when it is really melted.", "check_against_measurements": "None of these values has been checked against measurements.", "atoms_in_the_cell": {"Al": 6, "O": 51, "Si": 19, "Ti": 2}, "shows_crystalline_order": false, "formation_energy_ev_per_atom": -2.961, "r2scan_gap_ev": 3.672, "hse06_gap_ev": 5.028, "relaxation": {"converged": true, "steps": 12, "energy_change_ev": -0.12, "largest_force_left_ev_per_angstrom": 0.015}, "structure_from_the_learned_potential": {"cubic_cell_side_angstrom": 10.489, "positions_angstrom": {"Al": [[4.262, 7.545, 2.713], [3.585, 5.586, 1.001], [8.331, 6.854, 7.104], [3.116, 3.051, 2.962], [9.328, 4.349, 6.858], [1.564, 5.696, 3.379]], "O": [[9.172, 3.797, 2.979], [0.312, 6.124, 2.249], [3.521, 7.753, 8.548], [5.191, 7.029, 4.05], [10.399, 5.169, 9.285], [0.875, 8.295, 6.708], [2.969, 6.358, 2.542], [1.82, 6.059, 7.673], [4.917, 9.585, 7.202], [1.67, 1.292, 8.341], [0.011, 1.66, 2.078], [1.384, 3.813, 3.152], [10.267, 0.342, 6.904], [9.644, 9.159, 5.031], [8.617, 3.672, 5.499], [7.013, 2.57, 3.768], [6.664, 6.203, 9.753], [9.813, 7.479, 0.076], [3.636, 10.293, 9.365], [7.478, 8.242, 0.851], [1.498, 6.222, 5.01], [4.038, 1.482, 6.566], [2.136, 6.475, 10.465], [7.544, 7.97, 3.913], [9.962, 1.775, 9.958], [9.513, 8.654, 2.504], [3.088, 1.315, 2.797], [3.919, 10.127, 4.753], [6.95, 6.766, 6.099], [3.737, 5.157, 9.445], [8.883, 8.463, 7.462], [9.678, 10.044, 0.478], [10.135, 3.0, 7.684], [6.275, 0.599, 5.453], [7.955, 3.86, 10.091], [8.031, 5.156, 7.86], [0.164, 3.949, 0.853], [3.71, 3.996, 1.628], [5.665, 8.641, 9.598], [3.793, 9.166, 2.392], [3.452, 3.798, 7.278], [3.573, 3.349, 4.637], [5.575, 0.559, 2.895], [1.713, 0.744, 0.326], [7.192, 5.281, 3.916], [1.545, 2.324, 6.028], [4.99, 6.919, 1.089], [5.772, 3.859, 8.662], [8.054, 0.109, 3.573], [3.617, 2.434, 9.575], [9.912, 6.036, 6.557]], "Si": [[9.086, 8.614, 0.955], [0.612, 1.704, 7.22], [8.662, 9.1, 3.779], [6.741, 0.988, 3.924], [3.148, 2.753, 6.05], [7.036, 4.765, 9.124], [10.017, 9.239, 6.593], [4.433, 9.092, 8.667], [6.225, 7.516, 0.119], [4.022, 0.068, 3.15], [2.683, 1.076, 9.557], [7.964, 3.857, 4.061], [0.114, 0.865, 0.635], [0.966, 6.688, 6.433], [4.794, 0.174, 5.999], [6.682, 6.733, 4.522], [4.156, 3.702, 8.721], [2.743, 6.416, 8.92], [0.043, 3.271, 2.336]], "Ti": [[9.716, 3.544, 9.724], [0.318, 6.021, 0.466]]}}, "structure_relaxed_by_dft": {"cubic_cell_side_angstrom": 10.489, "positions_angstrom": {"Al": [[4.265, 7.551, 2.747], [3.587, 5.6, 1.016], [8.349, 6.899, 7.102], [3.142, 3.027, 2.926], [9.353, 4.384, 6.924], [1.577, 5.68, 3.368]], "O": [[9.213, 3.738, 3.081], [0.352, 6.126, 2.218], [3.459, 7.807, 8.616], [5.148, 6.956, 4.085], [10.396, 5.087, 9.251], [0.882, 8.31, 6.662], [2.979, 6.362, 2.545], [1.843, 6.08, 7.655], [4.891, 9.53, 7.159], [1.684, 1.31, 8.332], [0.06, 1.639, 2.067], [1.41, 3.806, 3.107], [10.287, 0.334, 6.884], [9.543, 9.087, 5.069], [8.588, 3.743, 5.576], [6.995, 2.611, 3.846], [6.663, 6.182, 9.809], [9.73, 7.4, 0.096], [3.706, 10.348, 9.344], [7.454, 8.285, 0.842], [1.509, 6.198, 5.007], [4.021, 1.461, 6.582], [2.101, 6.436, 10.469], [7.401, 8.055, 3.864], [9.987, 1.736, 9.987], [9.465, 8.624, 2.532], [3.095, 1.302, 2.745], [3.92, 10.143, 4.731], [6.999, 6.805, 6.073], [3.755, 5.192, 9.409], [8.914, 8.483, 7.531], [9.784, 9.968, 0.483], [10.122, 2.972, 7.694], [6.267, 0.594, 5.471], [7.924, 3.797, 10.033], [8.033, 5.225, 7.889], [0.048, 3.96, 0.878], [3.697, 3.997, 1.591], [5.689, 8.616, 9.539], [3.853, 9.171, 2.367], [3.441, 3.795, 7.247], [3.588, 3.297, 4.613], [5.586, 0.605, 2.926], [1.77, 0.742, 0.317], [7.247, 5.319, 3.888], [1.537, 2.324, 6.012], [4.985, 6.936, 1.095], [5.764, 3.896, 8.617], [8.071, 0.157, 3.592], [3.623, 2.48, 9.57], [9.931, 6.061, 6.574]], "Si": [[9.077, 8.589, 0.974], [0.619, 1.7, 7.208], [8.59, 9.12, 3.788], [6.745, 1.018, 3.96], [3.148, 2.727, 6.029], [7.029, 4.774, 9.117], [10.007, 9.238, 6.601], [4.437, 9.104, 8.646], [6.212, 7.526, 0.117], [4.047, 0.077, 3.135], [2.717, 1.108, 9.54], [7.969, 3.88, 4.117], [0.173, 0.831, 0.639], [0.981, 6.706, 6.414], [4.785, 0.164, 5.989], [6.673, 6.745, 4.502], [4.153, 3.73, 8.686], [2.731, 6.429, 8.931], [0.046, 3.24, 2.357]], "Ti": [[9.69, 3.488, 9.714], [0.278, 5.974, 0.455]]}}, "run_times": ["a learned potential's quench at 7 K/ps in LAMMPS, 4 melts to a run, 4 runs (401 atoms): 4,444 to 4,530 s each on 4 vCPUs (AMD EPYC).", "a learned potential's quench of 6 small cells in LAMMPS (78 atoms): 210 s on 4 vCPUs (AMD EPYC).", "r²SCAN relaxation, 6 runs (78 atoms): 27 to 64 s each on 16 vCPUs (AMD EPYC, Intel Xeon).", "r²SCAN single point, 6 runs (78 atoms): 9 to 15 s each on 16 vCPUs (Intel Xeon).", "HSE06 single point, 6 runs (78 atoms): 15 to 35 s each on 16 vCPUs (AMD EPYC, Intel Xeon)."]}